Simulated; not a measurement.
{"formula": "Sc2Ag4Zn3", "space_group": "Fmmm", "property": "Bader charges", "method": {"name": "r²SCAN, with Bader's analysis of the density", "program": "our DFT code", "known_error": "In our tests on over 100 crystals, our DFT code's and VASP's mean charges of an element differed by 0.01 e in the median, and by about 0.3 e at most, in perchlorates, where our DFT code's match a calculation with all the electrons."}, "notes": ["A Bader charge is not an oxidation state: in a salt it's usually smaller, and in an alloy it also counts how the atoms share the space.", "Our own script averages the atoms' charges, and gives any maximum of the density on a bond between two like atoms of a non-metal or metalloid to those atoms.", "Electrons between the atoms, as in an electride, count as an atom's unless the density has a maximum there."], "values": {"mean_charges_e": {"Sc": 1.57, "Ag": -0.55, "Zn": -0.31}, "mean_basin_volumes_Å3": {"Sc": 11.9, "Ag": 20.3, "Zn": 16.0}}, "structure": {"cell": {"a": 5.018, "b": 9.054, "c": 13.465}, "sites": [["Sc", "8i", 0, 0, 0.3746], ["Ag", "16m", 0, 0.1565, 0.1738], ["Zn", "4a", 0, 0, 0], ["Zn", "8e", 0.25, 0.25, 0]], "relaxed_in": "r²SCAN", "starting_structure": "a guess, made by putting other elements into another crystal's structure, and relaxing or resizing it with learned potentials"}, "ground_state": {"method": "r²SCAN", "program": "our DFT code", "energy_above_hull_meV_per_atom": 0, "magnetic_order": "none"}, "run_times": {"this_property": ["Our DFT code, r²SCAN single point with Bader charges (9 atoms, 648 k-points): 31 s on 4 vCPUs (AMD EPYC)."]}}